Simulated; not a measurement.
{"series": "The size of Sn on a site of Ge in crystals with a gap, at the charge 0", "what_changes": "the host", "about": "These values are gathered from the members' own records, and the series may have further members that aren't given here. A pair of members is compared in the methods that have both. The methods disagree on it if two put it in opposite orders, each by more than any stated margin, and it's otherwise too close to tell if one is within that margin. Signs are counted likewise. A percentage is null where the mean size is within the margin. Agreement between methods doesn't show that they're right.", "quantities": [{"quantity": "the relaxation volume, in Å³", "methods_and_checks": ["Plane-wave PAW DFT, from supercells' stresses, with each method on its own lattice. Against measurements, and as a share of their mean size, HSE06 missed the volumes of 12 dopants in Si, Ge, GaAs and diamond by 20% on average, the pressure shifts of 16 levels in Si, Ge, GaAs and InP by 19%, and the traceless dipoles of 6 defects in Si and diamond by 26%, with every clear sign right. Most of those levels' shifts are largely the band's own. No other host was checked, and so no oxide or nitride."], "members": [{"member": "SiGe ordered as zinc blende", "note": "The search met a lower arrangement of the same atoms, as another defect or with the host rebuilt, so this one is only metastable.", "HSE06": 10.5, "r²SCAN": 10.8}, {"member": "germanium", "note": "This volume may depend on the supercell."}]}]}